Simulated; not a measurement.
{"property": "nucleation of a metal on a surface: a small cluster, flat against heaped", "metal": "Co", "atoms": 3, "substrate": "bare hexagonal La₂O₃(0001)", "series": ["Co clusters on bare hexagonal La₂O₃(0001), by the number of atoms", "Clusters of 3 atoms on bare hexagonal La₂O₃(0001), by the metal", "Clusters of 3 Co atoms, by the substrate"], "slab": "The slab was cut from the bulk crystal, with 2 layers of five planes, of which the lowest is held. Its back is bare and relaxed. Its cell has 90 atoms.", "method": "Plane-wave PAW DFT, with a dipole correction, a 2×2 k-mesh and 0.03 eV of Gaussian smearing, from which the energies are extrapolated to none. r²SCAN+rVV10 (cutoff 570 eV) chose the structures. PBEsol (510 eV) and rev-vdW-DF2 (510 eV) relaxed those again wherever they give a value, with no wider search. All are on r²SCAN+rVV10's lattice. In the DFT code each final energy had a search for lower electronic states with collinear spins, which doesn't try every magnetic order. There is no spin–orbit, zero-point or thermal term, and no vibrations were calculated. The free atom is in each method's lowest state, which needn't be the real atom's.", "search": "The learned potentials PET-MAD-S v1.6.0 and PET-OMat-S v1.0.0 (with D3) and a third one relaxed 370 random, grown and altered starts, and any that split or came within 4.3 Å of its periodic image was dropped. r²SCAN+rVV10 at 450 eV on a 1×1 k-mesh shifted off Γ began to relax 16 of their low structures, and went on with 8, of which 2 had the full settings. A potential also chose some of the relaxations' steps, but every structure here ends on DFT's own forces (at most 0.06 eV/Å, or 0.08 in the other relaxed methods).", "definitions": "A cluster is heaped if an atom sits on top of others, or stands over 1.2 Å above one and clearly further from the slab, so an upright one counts. Any other is called flat, and can be tilted, puckered or even three-dimensional. Either may be a saddle. One under which a bond of the slab has parted counts apart, as reacted. Reactions, alloying and defects weren't searched for. But for their difference, the energies are of the lower of flat and heaped, and a positive binding is a gain.", "known_errors": "This method missed our own marks against measurements. In r²SCAN+rVV10, dimers' binding on metals had a median error of 47% (0.09 eV; always guessing the measured median gives 34%), too strong in 6 of 14, with the right sign in 10 of 11 changes over 0.1 eV. Lone atoms' binding, nearly all on metals, had a median error of 26% (0.53 eV; always guessing the measured median gives 15%), too strong in 21 of 26, with the right sign in 48 of 62 changes over 0.1 eV. Whether the flat cluster of six is the lower gave the observed wetting in 50 of 59 pairs, and wrongly said 'wets' in 9 and 'does not wet' in 0, while guessing that metals alone are wetted gets 50. No nitride, silica or passivated face was among these. A search of twice the effort from another seed, on 25 random pairs of this sort, ended over 0.1 eV lower for 8 of 129 structures and as much higher for 1 (by at most 1.2 eV, or 11% of that one's binding against free atoms). It found 6 forms that the first hadn't, and missed 3. With a denser mesh (and a metal one layer thicker) or a wider sheet, the binding per atom of 12 clusters of four against free atoms moved by at most 0.09 eV (2%). Heaped less flat moved by at most 0.11 eV (10% of its mean size), but for one case whose new search missed the lowest heap, by 2.0 eV.", "energies_eV": {"heaped less flat, for the whole cluster (positive if flat is lower)": {"r²SCAN+rVV10": 0.88, "rev-vdW-DF2": 0.65}, "binding per atom, against lone adatoms": {"r²SCAN+rVV10": 1.11, "PBEsol": 1.9, "rev-vdW-DF2": 1.61}, "binding of the last atom, against a lone adatom": {"r²SCAN+rVV10": 1.98, "PBEsol": 3.03, "rev-vdW-DF2": 2.61}, "energy per atom over the bulk metal": {"r²SCAN+rVV10": 2.02, "PBEsol": 2.2, "rev-vdW-DF2": 2.06}, "binding per atom, against free atoms": {"r²SCAN+rVV10": 2.88, "PBEsol": 3.62, "rev-vdW-DF2": 3.11}}, "agreement_on_the_sign": {"heaped less flat, for the whole cluster (positive if flat is lower)": "all 2 methods agree", "binding per atom, against lone adatoms": "all 3 methods agree"}, "changes_of_form": ["In PBEsol the heaped cluster became flat."], "structures_in_r²SCAN+rVV10": {"surface_cell_ang": [[11.79, 0.0], [-5.89, 10.21]], "flat": {"shape": "planar", "raised_atoms": 0, "distances_between_neighbours_ang": [2.25, 2.25, 2.44], "each_atom's_nearest_in_the_slab_ang": ["O 1.86", "O 1.87", "O 1.86"], "heights_over_the_clean_slab's_highest_atom_but_H_ang": [1.69, 1.73, 1.69], "largest_move_of_a_slab_atom_but_H_ang": 0.27, "bader_charge_e": 0.21, "atoms'_Hirshfeld_moments_muB": [1.7, 1.8, 1.7], "moment_of_the_cell_muB": 5.0, "highest_filled_and_lowest_empty_level_on_the_mesh_from_the_vacuum_eV": [-3.57, -2.45], "binding_within_the_cluster_lifted_off_and_frozen_eV": 4.37, "binding_of_that_frozen_cluster_to_the_slab_eV": 4.26, "distance_to_its_periodic_image_ang": 9.3, "atoms_from_its_middle_ang": ["Co 1.22 -0.63 -0.01", "Co 0.00 1.26 0.03", "Co -1.22 -0.63 -0.01"], "nearest_slab_atoms_ang": ["O -2.11 -1.32 -1.50", "O 2.10 -1.32 -1.50", "O 0.00 2.33 -1.52", "La -1.99 1.06 -2.28", "La 1.99 1.06 -2.28", "La 0.00 -2.34 -2.27"]}, "heaped": {"shape": "planar", "raised_atoms": 1, "distances_between_neighbours_ang": [2.19, 2.23, 2.33], "each_atom's_nearest_in_the_slab_ang": ["O 1.82", "O 1.82", "La 3.97"], "heights_over_the_clean_slab's_highest_atom_but_H_ang": [1.72, 1.7, 3.26], "largest_move_of_a_slab_atom_but_H_ang": 0.44, "bader_charge_e": 0.09, "atoms'_Hirshfeld_moments_muB": [1.6, 1.6, 1.9], "moment_of_the_cell_muB": 5.0, "highest_filled_and_lowest_empty_level_on_the_mesh_from_the_vacuum_eV": [-3.53, -2.41], "binding_within_the_cluster_lifted_off_and_frozen_eV": 4.38, "binding_of_that_frozen_cluster_to_the_slab_eV": 3.37, "distance_to_its_periodic_image_ang": 9.5, "atoms_from_its_middle_ang": ["Co 0.35 -1.16 -0.51", "Co -0.95 0.78 -0.52", "Co 0.60 0.38 1.03"], "nearest_slab_atoms_ang": ["O -1.70 1.50 -2.02", "O 0.39 -2.18 -2.02", "La 0.44 0.29 -2.94"]}}, "lone_adatom": {"binding_against_the_free_atom_eV": {"r²SCAN+rVV10": 1.77, "PBEsol": 1.73, "rev-vdW-DF2": 1.5}, "in_r²SCAN+rVV10": {"each_atom's_nearest_in_the_slab_ang": ["O 1.84"], "heights_over_the_clean_slab's_highest_atom_but_H_ang": [1.91], "largest_move_of_a_slab_atom_but_H_ang": 0.07, "bader_charge_e": -0.04, "atoms'_Hirshfeld_moments_muB": [2.8], "moment_of_the_cell_muB": 3.0, "highest_filled_and_lowest_empty_level_on_the_mesh_from_the_vacuum_eV": [-4.06, -2.19]}}, "free_atom's_unpaired_electrons": {"r²SCAN+rVV10": 3.0, "PBEsol": 3.0, "rev-vdW-DF2": 3.0, "HSE06+D3(BJ)": 3.0}, "bulk_metal_cohesive_energy_eV": {"r²SCAN+rVV10": 4.89, "PBEsol": 5.82, "rev-vdW-DF2": 5.17}, "fcc_Co_over_the_hcp_that_is_the_reference_eV": {"r²SCAN+rVV10": -0.04, "PBEsol": 0.02, "rev-vdW-DF2": 0.02}, "clean_slab_in_r²SCAN+rVV10": {"band_edges_from_the_vacuum_on_a_3x3_mesh_through_Gamma_eV": [-5.77, -1.35]}, "other_runs": "Those of the lone adatom, the clean slab and the other references are in this pair's record of two atoms, and each smaller cluster's in its own.", "run_times": ["relaxations with a learned potential, and not DFT, 3 runs (93 atoms): 1 to 12 s each on one shared H100.", "search for a cluster's structures on the learned potential PET-MAD-S v1.6.0 (93 atoms): 770 s on 8 vCPUs (AMD EPYC).", "search for a cluster's structures on the learned potential PET-OMat-S v1.0.0 (93 atoms): 326 s on 8 vCPUs (AMD EPYC).", "r²SCAN+rVV10 points of a first look at a cluster, in the DFT code, 6 runs (93 atoms): 324 to 1,005 s each on 8 vCPUs (AMD EPYC, AMD EPYC 9755, Intel Xeon).", "r²SCAN+rVV10 points of a first look at a cluster (first steps chosen on PET-MAD-S v1.6.0, corrected to them), in the DFT code, 5 runs (93 atoms): 329 to 838 s each on 8 vCPUs (AMD EPYC, AMD EPYC 9755, Intel Xeon).", "r²SCAN+rVV10 points of a first look at a cluster (first steps chosen on PET-OMat-S v1.0.0, corrected to them), in the DFT code, 5 runs (93 atoms): 376 to 1,590 s each on 8 vCPUs (AMD EPYC, AMD EPYC 9755, Intel Xeon).", "r²SCAN+rVV10 points that relax a cluster (first steps chosen on PET-MAD-S v1.6.0, corrected to them), in the DFT code, 5 runs (93 atoms): 797 to 3,110 s each on 8 vCPUs (AMD EPYC, Intel Xeon).", "r²SCAN+rVV10 points that relax a cluster (first steps chosen on PET-OMat-S v1.0.0, corrected to them), in the DFT code, 2 runs (93 atoms): 286 to 476 s each on 8 vCPUs (AMD EPYC, Intel Xeon).", "r²SCAN+rVV10 points that relax a cluster, in the DFT code (93 atoms): 272 s on 8 vCPUs (AMD EPYC).", "r²SCAN+rVV10 points that relax a cluster, with the search for lower states (first steps chosen on PET-OMat-S v1.0.0, corrected to them), in the DFT code (93 atoms): 4,551 s on 16 vCPUs (Intel Xeon).", "r²SCAN+rVV10 points that relax a cluster, with the search for lower states, in the DFT code (93 atoms): 5,278 s on 16 vCPUs (Intel Xeon).", "PBEsol points that relax a cluster, with the search for lower states (first steps chosen on PET-OMat-S v1.0.0, corrected to them), in the DFT code (93 atoms): 1,238 s on 16 vCPUs (Intel Xeon).", "rev-vdW-DF2 points that relax a cluster, with the search for lower states (first steps chosen on PET-OMat-S v1.0.0, corrected to them), in the DFT code (93 atoms): 1,106 s on 16 vCPUs (Intel Xeon).", "r²SCAN+rVV10 single points of a cluster lifted off its slab, with the search for lower states, in the DFT code, 2 runs (3 atoms): 1,624 to 1,778 s each on 8 vCPUs (Intel Xeon).", "PBEsol points that relax a cluster, with the search for lower states, in the DFT code (93 atoms): 1,308 s on 16 vCPUs (AMD EPYC).", "rev-vdW-DF2 points that relax a cluster, with the search for lower states, in the DFT code (93 atoms): 990 s on 16 vCPUs (AMD EPYC)."]}